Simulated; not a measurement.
{"step": "CCCC* → 2 C2*", "face": "Rh(111)", "method": "r²SCAN+rVV10 single points in two plane-wave PAW programs, our DFT code and VASP 6.6.1 (at 600 eV, mostly on its GW or hard potentials, with real-space projectors and from a rough start in RPBE), on a saddle and the minima on its two sides, as rev-vdW-DF2 made them from a learned potential's path. They share the slab of 64 atoms, the k-mesh and the smearing. Both values are without spin, so that they can be compared. rev-vdW-DF2 found no moment at the saddle, though r²SCAN may have a lower, magnetic state. The minima needn't be the lowest states of the reactants and products, and a star marks what is adsorbed. This tests the programs, and says nothing of the functional's own error.", "bonded": {"before": "C to 3 Rh (×2); C to 1 Rh (×2)", "top": "C to 3 Rh (×3); C to 2 Rh", "after": "C to 3 Rh (×4)"}, "top_above_the_minimum_before_it_eV": {"our DFT code": 1.588, "VASP": 1.584, "difference": "0.004 eV, 0.3% of their mean size"}, "top_above_the_minimum_after_it_eV": {"our DFT code": 1.48, "VASP": 1.482, "difference": "0.002 eV, 0.1% of their mean size"}, "run_times": ["r²SCAN+rVV10 single point on a slab in our DFT code, with a search for lower electronic states, 3 runs (68 atoms): 122 to 265 s each on 16 vCPUs (AMD EPYC)."]}